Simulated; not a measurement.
{"formula": "Sr2CmNbO6", "space_group": "P2_1/c", "property": "effective masses", "method": {"name": "r²SCAN without spin–orbit coupling or phonons, as the bare bands' conductivity masses, averaged over each edge's carriers at 300 K", "program": "The DFT code and BoltzTraP2 26.3.1"}, "notes": ["A carrier's mass is the harmonic mean over directions.", "The distance to the next band is the least at one k-point, among the states within 0.1 eV of the edge.", "The moments are held in their order, which a real crystal may have lost at 300 K. Another order, even of nearly the same energy, can halve or double a heavy mass.", "In reality an actinide's 5f bands are much changed by spin–orbit coupling and by correlation, which are left out, so the figures for any edge that is made of them are only a rough guide.", "The remaining notes are on the crystal's structure and ground state.", "Nearly all the compounds of Cm from which the hull is built are copies of like elements' compounds, so a missing competing phase is likelier than usual.", "The gap in r²SCAN is typically 20 to 30% too narrow, by our tests.", "With spin–orbit coupling a gap in r²SCAN is usually too narrow, so it needn't be nearer the real one than the gap without.", "r²SCAN can choose the wrong magnetic order, or give one to a crystal that really has none."], "caution": "Some of these results are doubtful; see the notes after them.", "values": {"electron_mass_mₑ": 1.2, "electron_masses_by_direction_mₑ": {"along b": 0.91, "at 12° from a": 1.2, "at 12° from the normal to the ab plane": 1.5}, "electron_density_of_states_mass_mₑ": 1.1, "effective_density_of_conduction_states_at_300_K_per_cm3": 2.9e+19, "distance_to_the_next_conduction_band_of_its_spin_eV": 0.08, "hole_mass_mₑ": 9.9, "hole_masses_by_direction_mₑ": {"along b": 5.6, "at 15° from the normal to the bc plane": 9.7, "at 15° from c": 47}, "hole_density_of_states_mass_mₑ": 8.0, "effective_density_of_valence_states_at_300_K_per_cm3": 5.6e+20, "distance_to_the_next_valence_band_of_its_spin_eV": 0.0}, "structure": {"cell": {"a": 5.855, "b": 5.987, "c": 10.168, "beta": 124.87}, "sites": [["Sr", "4e", 0.2602, 0.0438, 0.7491], ["Cm", "2a", 0, 0, 0], ["Nb", "2d", 0.5, 0, 0.5], ["O", "4e", 0.1778, 0.0327, 0.2704], ["O", "4e", 0.272, 0.6884, 0.0462], ["O", "4e", 0.3683, 0.2258, 0.0527]], "relaxed_in": "r²SCAN", "starting_structure": "a guess, made by putting other elements into another crystal's structure, with its cell estimated from like compounds, by learned potentials and a fit to DFT's volumes"}, "ground_state": {"method": "r²SCAN", "program": "dft", "energy_above_hull_meV_per_atom": 0, "magnetic_order": "antiferromagnetic"}, "notes_on_the_results": {"notes": ["The magnetic cell is twice as large as the crystal's primitive cell. That folds the bands, so the next band can be the same one, brought from another wavevector.", "The remaining notes are on the crystal's structure and ground state.", "The ground state's band edges weren't searched for again with spin–orbit coupling, so its gap with that may be too wide."], "on_the_method": {"known_error": "We have no test on magnets or on bands as narrow as its holes', whose masses depend strongly on the functional, and whose real carriers often hop as small polarons."}}, "run_times": {"this_property": ["r²SCAN single point with band energies, 8 runs (40 atoms, 80 k-points, spin-polarised): from 53 s (bands at 7 k-points) to 11 min (bands at 259 k-points) on 16 vCPUs, summing to 46 min.", "BoltzTraP2, band interpolation and Boltzmann transport (40 atoms, 24 bands, 492 irreducible k-points): 16 s on 4 vCPUs (AMD EPYC).", "Together these used 12 vCPU-hours."]}}